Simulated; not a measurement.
{"material": "Fm-3m Li₂Se(111) on R-3m Bi₂Te₂Se(0001)", "family": "junctions of semiconductors and insulators", "design": {"substrate": "Bi2Te2Se", "film": "Li2Se", "fit": 1}, "method": "One abrupt interface between two stoichiometric slabs in vacuum, at 0 K, with the film strained to the substrate. Indices are on the axes of each space group's standard setting. Each crystal was relaxed beforehand in r²SCAN+rVV10 in VASP. The learned potential PET-MAD ranked its faces and endings, and with D3 chose the arrangement, and but for magnetic metals and some other magnets set the film's thinning and inner displacements and each slab's far face, which DFT holds as they are. r²SCAN+rVV10 in our DFT code (PAW, 480 eV, dipole correction) relaxed up to 6 Å on each side of the interface, and the same atoms of each slab alone, for up to three pairs of endings. The values are those of the pair with the highest work of separation less the cost of its two cuts, which is the potential's less what the bare slabs gain in DFT. Band edges are those of the unstrained bulk crystals in HSE06, plus any spin–orbit shift, lined up by the atoms' potentials in each slab's middle, and followed to the interface along any field there. The spin–orbit shifts of Bi₂Te₂Se are HSE06's own, on that build. They're how far the whole zone's edges move, against the mean potential, when the coupling is turned on. The spin–orbit shifts of Li₂Se are from r²SCAN in VASP.", "check_against_measurements": {"summary": "The valence offsets were compared with published measurements on 103 pairs, whatever face was measured, and the conduction offsets on 40, many of them derived from measured gaps. They were 0.91 and 0.93 eV off (root mean square). Half of the valence offsets were within 0.38 eV, but 19 missed by over 1 eV, and the worst by 3.9 eV. Sorted afterwards, those with a face that is said to be made neutral by a partly filled plane, or with a warning of a field, did no better than predicting no change, and those with a gap of over 6 eV were about 1.2 eV off. The work and the dipole are unchecked. About a fifth of the library was added after this comparison: most of its magnets, ordered alloys and semimetals, every crystal of over 24 atoms, and those with Pr, Nd or a noble gas.", "properties": {"valence offset": {"bar": "missed, with a mean error in a change of 0.92 eV, against a bar of 0.35 and 1.76 for predicting no change", "least_change_taken_as_resolved": "0.95 eV"}, "conduction offset": {"bar": "missed, with a mean error in a change of 0.70 eV, against a bar of 0.35 and 1.42 for predicting no change", "least_change_taken_as_resolved": "0.95 eV"}}}, "known_limit": "Our DFT code often warns that a k-mesh, which is shifted off Γ, lacks the crystal's symmetry. For 107 bulk crystals with that warning, the HSE06 gaps were within 0.1 eV of VASP's. Its effect on the slabs is untested.", "warnings": ["Nothing tests how far the two crystals would react in time, or whether this interface could be grown. Other faces, endings or oxygen contents can give very different values."], "caution": "Some of these results are doubtful; see the notes after them.", "substrate": {"formula": "Bi2Te2Se", "space_group": "R-3m", "lattice_lengths_A": [4.306, 4.306, 30.945], "face": "(0001)", "cells_in_the_ending": 1, "outer_planes_before_relaxing": "Te, Bi at 1.8 Å", "on_the_relaxed_bare_face": "each element's outermost atom lies at a depth of 0.0 Å for Te, 1.8 Å for Bi and 3.6 Å for Se", "hse06_gap_eV": 0.24, "r2scan_rvv10_gap_without_spin_orbit_coupling_eV": 0.54, "spin_orbit_coupling_included": true, "bare_ionisation_energy_eV": 5.41, "bare_electron_affinity_eV": 5.17}, "film": {"formula": "Li2Se", "space_group": "Fm-3m", "lattice_lengths_A": [5.954, 5.954, 5.954], "face": "(111)", "cells_in_the_ending": 1, "outer_planes_before_relaxing": "Li, Se at 0.9 Å, Li at 1.7 Å", "on_the_relaxed_bare_face": "each element's outermost atom lies at a depth of 0.0 Å for Li and 0.6 Å for Se", "note": "The lattice lengths are the unstrained crystal's, and the bare levels the strained film's.", "hse06_gap_eV": 3.68, "r2scan_rvv10_gap_without_spin_orbit_coupling_eV": 3.4, "spin_orbit_coupling_included": true, "bare_ionisation_energy_eV": 5.06, "bare_electron_affinity_eV": 1.39}, "fit": "1 cell of Li₂Se(111) on 1 of Bi₂Te₂Se(0001), with [01-1] along [1-210], in 16.1 Å² and 33 atoms; the film is strained by +2.3% and +2.3% in the plane and −0.7% along its normal", "values": {"valence_offset_eV": 0.24, "conduction_offset_eV": 3.68, "work_of_separation_J_per_m2": 0.28, "shortest_distance_across_A": 2.91, "interface_dipole_eV": -0.11, "alignment": "staggered (type II), with the lower conduction edge in Bi₂Te₂Se and the higher valence edge in Li₂Se"}, "standard_errors": {}, "definitions": {"valence_offset_eV": "The film's valence edge less the substrate's.", "conduction_offset_eV": "The film's conduction edge less the substrate's.", "work_of_separation_J_per_m2": "The energy to part the interface into two relaxed slabs, with the film still strained.", "shortest_distance_across_A": "The shortest distance between an atom of the substrate and one of the film.", "interface_dipole_eV": "How far joining raises the film's levels against the substrate's, from where a common vacuum level puts them."}, "search": ["the learned potential PET-MAD, with D3's dispersion, relaxed 32 placings, and has a work of separation of 0.46 J/m² for this one", "Bi₂Te₂Se ends, before relaxing and in one cell of its face, in Te, Bi at 1.8 Å", "Li₂Se ends, before relaxing and in one cell of its face, in Li, Se at 0.9 Å, Li at 1.7 Å"], "other_endings": [], "bonding": "shortest distance across 2.91 Å (Li–Te, the film's atom first); contacts within 1.17 times their covalent radii and 0.7 Å of both atoms' shortest: Li–Te 6.2 per nm² at 2.91 Å", "structure": {"cell_A": [[4.306, 0.0, 0.0], [-2.153, 3.729, 0.0], [0.0, 0.0, 64.0]], "symbols": "Te Bi Se Bi Te Te Bi Se Bi Te Te Bi Se Bi Te Li Se Li Li Se Li Li Se Li Li Se Li Li Se Li Li Se Li", "substrate_atoms": 15, "positions_from_the_learned_potential_A": [[0.01, 0.0, 7.52], [2.16, 1.25, 9.28], [0.0, 2.49, 11.13], [4.31, 0.0, 12.97], [2.15, 1.24, 14.72], [0.0, 2.49, 17.83], [4.31, 0.0, 19.59], [2.15, 1.24, 21.43], [-0.0, 2.49, 23.28], [2.15, 3.73, 25.04], [2.15, 1.24, 28.14], [-0.0, 2.49, 29.9], [2.15, 3.73, 31.73], [2.14, 1.24, 33.57], [-0.0, 2.48, 35.31], [0.02, 0.02, 56.48], [0.02, 2.5, 55.86], [2.17, 1.27, 54.98], [0.02, 2.5, 53.29], [2.18, 1.26, 52.43], [0.02, 0.02, 51.6], [2.18, 1.26, 49.89], [0.02, 0.02, 49.04], [0.02, 2.5, 48.19], [0.02, 0.02, 46.47], [0.02, 2.5, 45.63], [2.18, 1.26, 44.78], [0.02, 2.5, 43.06], [2.18, 1.26, 42.25], [0.03, 0.01, 41.38], [2.19, 1.27, 39.65], [0.03, 0.01, 38.84], [0.04, 2.5, 38.13]], "relaxed_positions_A": [[0.01, 0.0, 7.52], [2.16, 1.25, 9.28], [0.0, 2.49, 11.13], [4.31, 0.0, 12.97], [2.15, 1.24, 14.72], [0.0, 2.49, 17.83], [4.31, 0.0, 19.59], [2.15, 1.24, 21.43], [0.0, 2.49, 23.28], [2.15, 3.73, 25.04], [2.15, 1.24, 28.14], [0.0, 2.49, 29.9], [2.15, 3.73, 31.74], [2.15, 1.24, 33.58], [-0.01, 2.49, 35.31], [0.03, 0.02, 56.53], [0.03, 2.5, 55.91], [2.18, 1.27, 55.04], [0.03, 2.5, 53.34], [2.18, 1.26, 52.49], [0.03, 0.02, 51.66], [2.18, 1.26, 49.94], [0.03, 0.02, 49.09], [0.03, 2.5, 48.25], [0.03, 0.02, 46.53], [0.03, 2.5, 45.68], [2.18, 1.26, 44.83], [0.03, 2.5, 43.12], [2.18, 1.26, 42.27], [0.03, 0.02, 41.42], [2.18, 1.26, 39.71], [0.03, 0.02, 38.84], [0.03, 2.5, 38.23]], "largest_force_eV_per_A": 0.022}, "notes_on_the_results": {"warnings": ["Spin–orbit coupling may close or invert Bi₂Te₂Se's gap, so its edges may be out by a few tenths of an eV.", "The comparison with measurements had no search of the whole zone, and took every spin–orbit shift from r²SCAN, so it doesn't test how the edges of Bi₂Te₂Se are found here."]}, "run_times": ["structure search with the learned potential PET-MAD and D3 (33 atoms): 68 s on 16 vCPUs (AMD EPYC).", "r²SCAN+rVV10 potentials and edges of a bulk crystal in our DFT code, 2 runs (3 to 5 atoms): 8 to 9 s each on 16 vCPUs (AMD EPYC).", "HSE06 band edges of a bulk crystal in our DFT code, 2 runs (3 to 5 atoms): 5 to 10 s each on 16 vCPUs (AMD EPYC).", "r²SCAN+rVV10 relaxation of a slab in our DFT code, 3 runs (15 to 33 atoms): 12 to 81 s each on 16 vCPUs (AMD EPYC).", "r²SCAN+rVV10 single point of a slab in our DFT code, 3 runs (15 to 33 atoms): 9 to 47 s each on 16 vCPUs (AMD EPYC, Intel Xeon).", "HSE06 band edges of Bi₂Te₂Se, at listed points and over the zone, in our DFT code (5 atoms): 17 s on 16 vCPUs (Intel Xeon).", "HSE06 band edges of Bi₂Te₂Se over the zone, without and with spin–orbit coupling, each started from r²SCAN, in our DFT code (5 atoms): 172 s on 16 vCPUs (Intel Xeon).", "HSE06 band edges of Li₂Se, at listed points and over the zone, in our DFT code (3 atoms): 9 s on 16 vCPUs (AMD EPYC)."]}